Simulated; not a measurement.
{"formula": "Zr2O3", "space_group": "Pnma", "property": "band gap", "method": {"name": "HSE06, without phonons or spin–orbit coupling, but for the values that name the coupling", "program": "dft"}, "notes": ["HSE06's band edges were sought on its k-mesh, at points where the ground state's bands lie at or near their edges, and where its own levels pointed to a narrower gap. So a place that symmetry doesn't fix is usually taken from those bands, and is only rough.", "Coordinates of k are in the reciprocal axes of the conventional cell."], "structure": {"cell": {"a": 8.327, "b": 3.063, "c": 8.753}, "sites": [["Zr", "4c", 0.0284, 0.25, 0.1834], ["Zr", "4c", 0.195, 0.25, 0.521], ["O", "4c", 0.1265, 0.25, 0.9481], ["O", "4c", 0.296, 0.25, 0.192], ["O", "4c", 0.4412, 0.25, 0.8795]], "relaxed_in": "r²SCAN", "starting_structure": "a guess, made by putting other elements into another crystal's structure, and relaxing or resizing it with learned potentials"}, "values": {"band_gap_eV": 0.67, "gap_type": "indirect", "valence_top_at": "near k = (0, 0.31, 0)", "conduction_bottom_at": "near k = (0, 0.22, 0)", "least_direct_gap_eV": 0.85, "least_direct_gap_at": "near k = (0, 0.25, 0)", "band_gap_with_spin_orbit_eV": 0.67}, "ground_state": {"method": "r²SCAN", "program": "dft", "energy_above_hull_meV_per_atom": 49, "band_gap_eV": 0.32, "magnetic_order": "none"}, "notes_on_the_results": {"notes": ["At their nearest, the two edges' k-points lie 0.18 Å⁻¹ apart.", "Spin–orbit coupling doesn't change the gap in r²SCAN on this structure, and so is taken not to change HSE06's."], "on_the_method": {"known_error": "In our tests on 27 semiconductors to which it gave under 1 eV, HSE06 missed the measured gap by 0.2 eV on average."}}, "run_times": {"this_property": ["HSE06 single point with band energies (20 atoms, 108 k-points, bands at 7 k-points): 45 s on 16 vCPUs (AMD EPYC).", "r²SCAN+SOC single point with band energies (20 atoms, 84 k-points, with a search for the band edges over many further k-points): 21 s on 16 vCPUs (AMD EPYC).", "Together these used 18 vCPU-minutes.", "Of these, the runs added for a study of the band edges with spin–orbit coupling (methods run: r²SCAN+SOC) used 5.6 vCPU-minutes.", "A calculation may also rest on runs that weren't added for it."]}}